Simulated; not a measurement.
{"series": "Adsorption of the hydrides of group 16 on TiN(111), with a full layer of NH in the places of the next N, beyond DFT", "what_changes": "the element", "about": "These values are gathered from the members' own records, and the series may have further members that aren't given here. A pair of members is compared in the methods that have both. The methods disagree on it if two put it in opposite orders, each by more than any stated margin, and it's otherwise too close to tell if one is within that margin. Signs are counted likewise. A percentage is null where the mean size is within the margin. Agreement between methods doesn't show that they're right.", "quantities": [{"quantity": "adsorption energy, in eV", "methods_and_checks": ["Plane-wave PAW DFT, with one adsorbate in a periodic slab's cell. A learned potential proposed the poses, r²SCAN+rVV10 relaxed the best, and the other functionals took its lowest structure, which they relaxed again on metals and left as it was elsewhere, so another form may be lower in them. Each value is for the lowest structure found in which the adsorbate stays whole, counted from the clean slab and the free adsorbate, and is negative for binding. A member that reacted in every start, or in effect in its lowest structure, is missing. Reactions weren't searched for and no barrier was calculated, so a member with no remark on a lower product may be only metastable too. Members can also differ in their cell, as each one's coverage shows, and unlike surfaces in their slab's thickness and in how fully they're ended. The methods beyond DFT are single points on r²SCAN+rVV10's structures. The RPA takes the whole slab and PBEsol's orbitals, and rSE adds renormalised single excitations. A CCSD(T)-corrected value is RPA+rSE's on the slab, or failing that r²SCAN+rVV10's, plus CCSD(T)'s difference from it on a capped cluster."], "members": [{"member": "H2O", "note": "1.1 per nm²; hydrogen-bonded; in r²SCAN+rVV10 its class is unchecked against measurements; in RPA its class is unchecked against measurements", "RPA": -0.22, "r²SCAN+rVV10": -0.33, "rev-vdW-DF2": -0.26, "vdW-DF2": -0.24}, {"member": "H2S", "note": "1.1 per nm²; no bond to the surface; in r²SCAN+rVV10 its class is unchecked against measurements; in RPA its class is unchecked against measurements", "RPA": -0.18, "r²SCAN+rVV10": -0.26, "rev-vdW-DF2": -0.22, "vdW-DF2": -0.21}], "agreement": {"margin": 0.05, "all methods": {"on_each_member's_sign": {"agree": 2, "disagree": 0}, "on_each_pair's_order": {"agree": 0, "disagree": 0, "too_close_to_tell": 1}}, "r²SCAN+rVV10 against RPA": {"on_each_member's_sign": {"agree": 2, "disagree": 0}, "on_each_pair's_order": {"agree": 0, "disagree": 0, "too_close_to_tell": 1}, "mean_difference": -0.095, "mean_absolute_difference_as_percent_of_the_mean_size": 47.5, "mean_absolute_difference_in_changes_between_members_as_percent_of_their_mean_size": null}, "rev-vdW-DF2 against RPA": {"on_each_member's_sign": {"agree": 2, "disagree": 0}, "on_each_pair's_order": {"agree": 0, "disagree": 0, "too_close_to_tell": 1}, "mean_difference": -0.04, "mean_absolute_difference_as_percent_of_the_mean_size": 20.0, "mean_absolute_difference_in_changes_between_members_as_percent_of_their_mean_size": null}, "vdW-DF2 against RPA": {"on_each_member's_sign": {"agree": 2, "disagree": 0}, "on_each_pair's_order": {"agree": 0, "disagree": 0, "too_close_to_tell": 1}, "mean_difference": -0.025, "mean_absolute_difference_as_percent_of_the_mean_size": 12.5, "mean_absolute_difference_in_changes_between_members_as_percent_of_their_mean_size": null}}}]}